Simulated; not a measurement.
{"property": "how strain changes a point defect's energies", "host": "4H-SiC", "formula": "SiC", "defect": "vanadium on a site of Si paired with a vacancy of Si", "symbol": "V_Si–v_Si", "method": "Plane-wave PAW DFT, in a supercell of 400 sites with one k-point at Γ, Gaussian smearing of 0.01 eV and no symmetry, at 0 K and without vibrations, dispersion or spin–orbit coupling. Each charge starts from its own lowest site, structure and spin, which a search of many sites, rebonded shapes and random moves had found in r²SCAN and HSE06, without strain and with an older build. HSE06 relaxed the atoms to 0.005 eV/Å without strain, and to 0.01 at each strain of the series. DD-r²SCAN and r²SCAN each moved the atoms again, without strain. Each method has its own lattice and elastic constants, and its cutoff's middle is 390 eV in HSE06, 450 eV in DD-r²SCAN and 450 eV in r²SCAN. DD-r²SCAN is a dielectric-dependent global hybrid on r²SCAN, whose 15.1% of exact exchange is the inverse of r²SCAN's optical permittivity. G₀W₀ gives only the slope of the host's gap, on r²SCAN's orbitals and lattice and among 6×6×2 k-points. Each relaxed cell was searched for lower electronic states, with an open shell's net spin held. A strained one starts from the unstrained structure and magnetic order, so another form may come lower under strain. Dipoles come from the stress less the perfect supercell's, averaged over the defect's own symmetry. Charged formation energies have Kumagai and Oba's correction, with r²SCAN's static permittivity and its slope in the strain. Their dipoles take the band edge's own slope, in place of the program's estimated offset.", "known_error": "Against measurements, and as a share of their mean size, HSE06 missed the volumes of 12 dopants in Si, Ge, GaAs and diamond by 20% on average, the pressure shifts of 16 levels in Si, Ge, GaAs and InP by 19%, and the traceless dipoles of 6 defects in Si and diamond by 26%, with every clear sign right. Most of those levels' shifts are largely the band's own. No other host was checked, and so no oxide or nitride.", "definitions": "Strain and stress are positive in tension. The conventional cell's a lies along x and its b in the plane of x and y, and tensors are listed as xx, yy, zz, yz, xz and xy. The elastic dipole is minus the formation energy's slope in the strain, with the atoms' chemical potentials fixed. The relaxation volume is that energy's slope in the pressure, where 1 Å³ is 6.24 meV/GPa. It's the crystal's change of volume at a fixed number of sites. An atom's listed neighbours are only its nearest, and may leave out bonds that are over about a tenth longer. So these volumes and the series leave out the new site that a vacancy's atom may take elsewhere, which its formation volume and enthalpy would include. A charged defect's values depend on where its electrons go, and have the Fermi level tied to the valence band's top unless they name the conduction band. Where a strain splits either edge, dipoles and slopes take its mean, while the series takes the highest valence state and the lowest conduction one. Under biaxial strain the crystal is a film on the named plane with a free face, and under uniaxial stress a bar along the named direction with free sides, both by linear elasticity. Slopes are for the printed orientation under each equivalent plane or direction. The series takes at each sign the one that lowers the energy most, as if the defect could turn. Each charge is oriented and turned by itself, so the difference of two charges' printed slopes needn't be a level's. The values hold only for the printed form and its copies under the host's symmetry. Any form on an unlike site or along an unlike bond (basal instead of along c, or the reverse) wasn't strained, though it can lie close in energy and have slopes of the other sign.", "notes": ["At the charge -1: Another spin lay close in the search, so the spin is uncertain.", "At the charge -2: Another spin lay close in the search, so the spin is uncertain.", "At the charge -3: Another spin lay close in the search, so the spin is uncertain.", "By the search it can also take the charge -4, 0 and +1, at which it wasn't strained."], "host_crystal": {"space_group": "P6_3mc", "a_b_c_Å": {"HSE06": [3.073, 3.073, 10.056], "DD-r²SCAN": [3.069, 3.069, 10.048], "r²SCAN": [3.078, 3.078, 10.077]}, "volume_per_atom_Å3": {"HSE06": 10.28, "DD-r²SCAN": 10.25, "r²SCAN": 10.33}, "bulk_modulus_GPa": {"HSE06": 233, "DD-r²SCAN": 235, "r²SCAN": 227}, "elastic_constants_in_HSE06_GPa": {"C11": 528, "C12": 115, "C13": 58, "C33": 577, "C44": 171, "C66": 207}, "band_gap_eV": {"HSE06": 3.15, "DD-r²SCAN": 3.51, "r²SCAN": 2.61}, "gap_under_pressure_meV_per_GPa": {"HSE06": 2.4, "DD-r²SCAN": 3.0, "r²SCAN": 2.2, "G₀W₀": 4.4}, "dipole_to_add_per_unit_charge_for_the_conduction_band_in_HSE06_eV": [-2.6, -2.6, 6.7, 0.0, 0.0, 0.0]}, "states": [{"charge": -1, "net_spin_μB": 2, "structure_in_HSE06": {"point_group_within_0.04_Å": "m", "in_words": "One V has 1 C at 1.76 Å and 3 C at 1.94 to 2.02 Å, and lies on a site of Si, which in the perfect crystal has 4 neighbours at a mean 1.88 Å. A site of Si, which in the perfect crystal has 4 neighbours at a mean 1.89 Å, is empty, with 4 C at 2.02 to 2.13 Å from its middle. The largest moments, in μB, are 0.45 on C, 0.42 on C and 0.42 on C.", "nearest_atoms_Å": ["V -0.76 -0.44 1.20", "C 0.74 0.43 0.93", "C -2.38 0.50 0.68", "C -0.75 -2.31 0.68", "C -0.79 -0.45 3.21", "C 0.76 2.34 -1.88", "C 2.41 -0.52 -1.88", "C -0.91 -0.52 -1.87"]}, "Bader_charges_and_volumes_in_HSE06": "V +1.68 e and 8.4 Å³; the perfect host's C -2.87 e and 16.3 Å³; the perfect host's Si +2.87 e and 4.3 Å³", "elastic_dipole_eV": {"HSE06": [4.0, 6.4, 8.9, 0.2, 0.4, -2.1], "DD-r²SCAN": [4.3, 6.6, 9.1, 0.2, 0.4, -2.0], "r²SCAN": [4.3, 6.5, 8.6, 0.2, 0.4, -1.9]}, "relaxation_volume_Å3": {"HSE06": 4.4, "DD-r²SCAN": 4.5, "r²SCAN": 4.6}, "relaxation_volume_with_the_Fermi_level_at_the_conduction_band_Å3": {"HSE06": 4.1, "DD-r²SCAN": 4.1, "r²SCAN": 4.2}, "slopes_of_the_formation_energy": {"meV_per_%_of_biaxial_strain": {"(0 0 1)": {"HSE06": -86, "DD-r²SCAN": -93, "r²SCAN": -92}}, "meV_per_%_of_strain_under_uniaxial_stress": {"[1 0 0], [1 1 0]": {"HSE06": -20, "DD-r²SCAN": -23, "r²SCAN": -24}, "[0 1 0]": {"HSE06": -63, "DD-r²SCAN": -65, "r²SCAN": -64}}}}, {"charge": -2, "net_spin_μB": 1, "structure_in_HSE06": {"point_group_within_0.04_Å": "1", "in_words": "One V has 1 C at 1.76 Å and 3 C at 1.94 to 2.09 Å, and lies 0.25 Å from a site of Si, which in the perfect crystal has 4 neighbours at a mean 1.88 Å. A site of Si, which in the perfect crystal has 4 neighbours at a mean 1.89 Å, is empty, with 4 C at 1.99 to 2.11 Å from its middle. The largest moments, in μB, are 0.53 on C.", "nearest_atoms_Å": ["V -0.75 -0.43 1.14", "C 0.77 0.44 0.98", "C -2.41 0.50 0.73", "C -0.76 -2.33 0.73", "C 2.38 -0.49 -1.78", "C -0.91 -0.51 -1.74", "C 0.75 2.38 -1.82", "C -0.80 -0.46 3.23"]}, "Bader_charges_and_volumes_in_HSE06": "V +1.69 e and 8.4 Å³", "elastic_dipole_eV": {"HSE06": [9.2, 5.7, 5.2, 0.7, 0.6, -1.4], "DD-r²SCAN": [9.6, 6.0, 5.6, 0.8, 0.6, -1.5], "r²SCAN": [9.1, 5.4, 5.1, 0.6, 0.6, -0.7]}, "relaxation_volume_Å3": {"HSE06": 4.6, "DD-r²SCAN": 4.8, "r²SCAN": 4.6}, "relaxation_volume_with_the_Fermi_level_at_the_conduction_band_Å3": {"HSE06": 3.9, "DD-r²SCAN": 3.8, "r²SCAN": 3.9}, "slopes_of_the_formation_energy": {"meV_per_%_of_biaxial_strain": {"(0 0 1)": {"HSE06": -139, "DD-r²SCAN": -146, "r²SCAN": -136}}, "meV_per_%_of_strain_under_uniaxial_stress": {"[1 0 0]": {"HSE06": -76, "DD-r²SCAN": -80, "r²SCAN": -76}, "[1 1 0]": {"HSE06": -30, "DD-r²SCAN": -31, "r²SCAN": -36}, "[0 1 0]": {"HSE06": -58, "DD-r²SCAN": -63, "r²SCAN": -51}}}}, {"charge": -3, "net_spin_μB": 0, "structure_in_HSE06": {"point_group_within_0.1_Å": "1", "in_words": "One V has 1 C at 1.79 Å, 2 C at 2.01 Å and 1 C at 2.19 Å, and lies 0.32 Å from a site of Si, which in the perfect crystal has 4 neighbours at a mean 1.88 Å. A site of Si, which in the perfect crystal has 4 neighbours at a mean 1.89 Å, is empty, with 4 C at 2.00 to 2.08 Å from its middle. The largest moments, in μB, are -1.09 on V, 0.53 on C and 0.13 on C.", "nearest_atoms_Å": ["V -0.72 -0.42 1.10", "C 0.82 0.47 0.96", "C 0.74 2.30 -1.76", "C -2.47 0.50 0.74", "C -0.81 -2.39 0.74", "C -0.94 -0.56 -1.69", "C 2.42 -0.56 -1.79", "C -0.81 -0.47 3.29"]}, "Bader_charges_and_volumes_in_HSE06": "V +1.61 e and 9.0 Å³", "elastic_dipole_eV": {"HSE06": [8.4, 11.1, 11.6, 0.6, 2.4, 1.8], "DD-r²SCAN": [8.8, 11.7, 11.9, 0.5, 2.5, 1.8], "r²SCAN": [8.2, 9.8, 11.0, 0.7, 2.2, 2.0]}, "relaxation_volume_Å3": {"HSE06": 7.2, "DD-r²SCAN": 7.4, "r²SCAN": 6.8}, "relaxation_volume_with_the_Fermi_level_at_the_conduction_band_Å3": {"HSE06": 6.0, "DD-r²SCAN": 5.9, "r²SCAN": 5.7}, "slopes_of_the_formation_energy": {"meV_per_%_of_biaxial_strain": {"(0 0 1)": {"HSE06": -172, "DD-r²SCAN": -184, "r²SCAN": -160}}, "meV_per_%_of_strain_under_uniaxial_stress": {"[1 0 0]": {"HSE06": -52, "DD-r²SCAN": -56, "r²SCAN": -55}, "[1 1 0]": {"HSE06": -95, "DD-r²SCAN": -101, "r²SCAN": -90}, "[0 1 0]": {"HSE06": -57, "DD-r²SCAN": -63, "r²SCAN": -48}}}}], "levels": [{"transition": "(-1/-2)", "above_the_valence_band_eV": {"HSE06": 2.4, "DD-r²SCAN": 2.56, "r²SCAN": 2.03}, "growth_of_its_distance_from_the_valence_band_meV_per_GPa": {"HSE06": 1, "DD-r²SCAN": 2, "r²SCAN": 0}, "growth_of_its_distance_from_the_conduction_band_meV_per_GPa": {"HSE06": 1, "DD-r²SCAN": 1, "r²SCAN": 2}}, {"transition": "(-2/-3)", "above_the_valence_band_eV": {"HSE06": 2.67, "DD-r²SCAN": 2.78, "r²SCAN": 2.45}, "growth_of_its_distance_from_the_valence_band_meV_per_GPa": {"HSE06": 16, "DD-r²SCAN": 16, "r²SCAN": 14}, "growth_of_its_distance_from_the_conduction_band_meV_per_GPa": {"HSE06": -14, "DD-r²SCAN": -13, "r²SCAN": -12}}], "agreement_of_the_methods": "Each of the defect's volumes and slopes has 3 methods. Of the 19 that aren't close to zero, they agree on every sign, and their range is a median 7% of the largest size. They agree on the order of the charges' volumes.", "series_in_HSE06": {"hydrostatic_pressure": {"volume_change_%": [-1.5, 0.0, 1.5], "pressure_GPa": [3.6, 0.0, -3.38], "band_gap_eV": [3.154, 3.146, 3.137], "charge_-1": {"change_in_formation_energy_meV": [90, 0, -102], "mean_distance_from_V_to_its_3_nearest_C_Å": [1.873, 1.881, 1.89], "mean_distance_from_an_empty_site_of_Si_to_its_neighbours_Å": [2.024, 2.052, 2.079]}, "charge_-2": {"change_in_formation_energy_meV": [92, 0, -106], "mean_distance_from_V_to_its_3_nearest_C_Å": [1.874, 1.881, 1.889], "mean_distance_from_an_empty_site_of_Si_to_its_neighbours_Å": [2.015, 2.043, 2.07]}, "charge_-3": {"change_in_formation_energy_meV": [148, 0, -162], "mean_distance_from_V_to_its_1_nearest_C_Å": [1.78, 1.786, 1.792], "mean_distance_from_an_empty_site_of_Si_to_its_neighbours_Å": [2.011, 2.039, 2.066]}, "(-1/-2)_above_the_valence_band_eV": [2.398, 2.396, 2.392], "(-2/-3)_above_the_valence_band_eV": [2.722, 2.666, 2.611]}, "biaxial_strain_on_(0 0 1)": {"strain_%": [-2.0, -1.0, 0.0, 1.0, 2.0], "stress_GPa": [-13.71, -6.58, 0.0, 6.06, 11.62], "volume_change_per_unit_strain": 1.8, "band_gap_eV": [2.986, 3.073, 3.146, 3.145, 3.042], "rise_of_the_valence_top_beyond_its_mean_slope_meV": [14, 3, 0, 62, 158], "charge_-1": {"change_in_formation_energy_meV": [53, 57, 0, -170, -416], "mean_distance_from_V_to_its_3_nearest_C_Å": [1.854, 1.867, 1.881, 1.897, 1.914], "mean_distance_from_an_empty_site_of_Si_to_its_neighbours_Å": [1.985, 2.019, 2.052, 2.084, 2.114]}, "charge_-2": {"change_in_formation_energy_meV": [148, 107, 0, -283, -671], "mean_distance_from_V_to_its_3_nearest_C_Å": [1.853, 1.867, 1.881, 1.897, 1.915], "mean_distance_from_an_empty_site_of_Si_to_its_neighbours_Å": [1.985, 2.014, 2.043, 2.071, 2.098]}, "charge_-3": {"change_in_formation_energy_meV": [206, 138, 0, -376, -890], "mean_distance_from_V_to_its_1_nearest_C_Å": [1.768, 1.777, 1.786, 1.796, 1.808], "mean_distance_from_an_empty_site_of_Si_to_its_neighbours_Å": [1.979, 2.009, 2.039, 2.069, 2.098]}, "(-1/-2)_above_the_valence_band_eV": [2.491, 2.446, 2.396, 2.283, 2.142], "(-2/-3)_above_the_valence_band_eV": [2.724, 2.697, 2.666, 2.573, 2.447]}, "uniaxial_stress_along_[1 0 0]_unless_another_is_named": {"strain_%": [-1.0, 0.0, 1.0], "stress_GPa": [-5.12, 0.0, 4.87], "volume_change_per_unit_strain": 0.71, "band_gap_eV": [3.04, 3.146, 3.068], "rise_of_the_valence_top_beyond_its_mean_slope_meV": [55, 0, 50], "charge_-1": {"direction": ["[1 0 0]", null, "[0 1 0]"], "change_in_formation_energy_meV": [-48, 0, -124], "mean_distance_from_V_to_its_3_nearest_C_Å": [1.876, 1.881, 1.888], "mean_distance_from_an_empty_site_of_Si_to_its_neighbours_Å": [2.039, 2.052, 2.065]}, "charge_-2": {"direction": ["[1 1 0]", null, "[1 0 0]"], "change_in_formation_energy_meV": [-97, 0, -184], "mean_distance_from_V_to_its_3_nearest_C_Å": [1.876, 1.881, 1.887], "mean_distance_from_an_empty_site_of_Si_to_its_neighbours_Å": [2.032, 2.043, 2.053]}, "charge_-3": {"direction": ["[1 0 0]", null, "[1 1 0]"], "change_in_formation_energy_meV": [-130, 0, -252], "mean_distance_from_V_to_its_1_nearest_C_Å": [1.78, 1.786, 1.792], "mean_distance_from_an_empty_site_of_Si_to_its_neighbours_Å": [2.028, 2.039, 2.049]}, "(-1/-2)_above_the_valence_band_eV": [2.348, 2.396, 2.336], "(-2/-3)_above_the_valence_band_eV": [2.633, 2.666, 2.598]}}, "run_times": ["HSE06 relaxation and search for lower states of the perfect supercell, in the DFT code (400 atoms): 36 s on one H200.", "HSE06 relaxation and search for lower states, in the DFT code, 3 runs (399 atoms): 65 to 72 s each on one H100.", "HSE06 relaxations and searches for lower states under strain of the perfect supercell, in the DFT code, 4 runs (400 atoms): 63 to 113 s each on one H200.", "HSE06 relaxations and searches for lower states under strain, in the DFT code, 3 runs (399 atoms): 353 to 537 s each on one H100.", "HSE06 relaxations and searches for lower states under strain of the perfect supercell, in the DFT code (400 atoms): 61 s on one H100.", "DD-r²SCAN relaxation and search for lower states of the perfect supercell, in the DFT code (400 atoms): 45 s on one H100.", "DD-r²SCAN relaxation and search for lower states, in the DFT code, 3 runs (399 atoms): 82 to 106 s each on one H100.", "r²SCAN relaxation and search for lower states of the perfect supercell, in the DFT code (400 atoms): 122 s on 16 vCPUs (AMD EPYC).", "r²SCAN relaxation and search for lower states, in the DFT code, 3 runs (399 atoms): 457 to 573 s each on 16 vCPUs (AMD EPYC 9755, Intel Xeon 6975P-C)."]}